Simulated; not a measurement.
{"formula": "Sr2AcReO6", "space_group": "P-1", "property": "magnetic ground state among collinear orders", "method": {"name": "r²SCAN", "program": "dft", "known_error": "On insulators without a U in our tests, it told rightly whether a magnet has a net moment or is an antiferromagnet in 124 of 135, missed measured ordered moments by 0.4 μB on average, and gave an order to 9 of 22 that really have none."}, "notes": ["The moments are spins alone, and a site's is that within a sphere whose radius is about 0.4 of its atom's shortest bond. That holds only a third to three quarters of a 4d or 5d ion's spin.", "A label such as O1 counts that element's sites, in the structure's order.", "The values with spin–orbit coupling rest on a further run, with no atom moved and the spins started along c. All the others leave it out.", "The magnetic orders were compared without spin–orbit coupling, which is strong on Re, and can change which is lowest."], "caution": "Some of these results are doubtful; see the notes after them.", "values": {"magnetic_order": "antiferromagnetic", "kind_of_order_is_decided_in_this_method": true, "net_moment_μB_per_formula_unit": 0.0, "site_moments_μB": {"Re": [0.89, -0.89], "O1": [0.03, -0.03], "O2": [0.06, -0.06]}, "with_spin_orbit": {"sizes_of_spin_moments_μB": {"Re": 0.86}}, "without_it_on_the_same_k_points": {"sizes_of_spin_moments_μB": {"Re": 0.89}}, "list_of_orders_from_another_structure_or_filling": [{"order": "the ground state's order (spins opposed in half of the Re–Re pairs at 5.91 Å, all at 6.10 Å and half at 6.14 Å)", "energy_meV_per_magnetic_atom": -10.0}, {"order": "spins opposed in half of the Re–Re pairs at 5.91 Å, none at 6.10 Å and half at 6.14 Å", "energy_meV_per_magnetic_atom": -6.0}, {"order": "parallel spins", "energy_meV_per_magnetic_atom": 0}, {"order": "spins opposed in all of the Re–Re pairs at 5.91 Å, all at 6.10 Å and none at 6.14 Å", "energy_meV_per_magnetic_atom": 0.6}]}, "structure": {"cell": {"a": 5.859, "b": 5.903, "c": 6.001, "alpha": 62.04, "beta": 62.69, "gamma": 63.01}, "sites": [["Sr", "2i", 0.2696, 0.257, 0.274], ["Ac", "1a", 0, 0, 0], ["Re", "1h", 0.5, 0.5, 0.5], ["O", "2i", 0.1788, 0.3812, 0.6835], ["O", "2i", 0.2918, 0.8139, 0.6396], ["O", "2i", 0.3812, 0.7167, 0.1844]], "relaxed_in": "r²SCAN", "starting_structure": "a guess, made by putting other elements into a structure that a learned potential had relaxed, and scaling its cell"}, "ground_state": {"method": "r²SCAN", "program": "dft", "energy_above_hull_meV_per_atom": 133}, "notes_on_the_results": {"notes": ["By their coarse meshes of k-points, the list's energies can be several meV off.", "The runs in the list of orders had another structure, spin state or filling of the orbitals than the ground state, so their energies don't measure the coupling of its spins.", "The crystal's relaxation began in space group C2/m with 10 atoms in the primitive cell, and didn't keep that symmetry.", "Spins are parallel out to 5.86 Å, and opposed in all of the Re–Re pairs at 5.90 Å and in all at 6.00 Å. The spins form alternating (011) layers, 4.3 Å apart.", "This is the lowest state found from seven collinear starts. The list's distances and energies, per Re, are from rougher runs with fewer k-points, on the structure to which parallel spins first relaxed. With the two compared states relaxed and with the full k-points, this state lies 19.1 meV per Re below parallel spins. The list leaves out further states, from +3.4 up.", "Parallel spins gain 40 meV per Re by a distortion that changes the crystal's symmetry, to which an opposed order led, and the comparison allows for that.", "Without a U, the gap in r²SCAN of a compound with moments on an open d shell can be several times too narrow."]}}